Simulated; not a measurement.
{"material": "P2₁/c La₂SiO₅(010) on R-3m YOF(0001)", "family": "junctions of semiconductors and insulators", "design": {"substrate": "YOF", "film": "La2SiO5", "fit": 1}, "method": "One abrupt interface between two stoichiometric slabs in vacuum, at 0 K, with the film strained to the substrate. Indices are on the axes of each space group's standard setting. Each crystal was relaxed beforehand in r²SCAN+rVV10 in VASP. The learned potential PET-MAD ranked its faces and endings, and with D3 chose the arrangement, and but for magnetic metals and some other magnets set the film's thinning and inner displacements and each slab's far face, which DFT holds as they are. r²SCAN+rVV10 in our DFT code (PAW, 480 eV, dipole correction) relaxed up to 6 Å on each side of the interface, and the same atoms of each slab alone, for up to three pairs of endings. The values are those of the pair with the highest work of separation less the cost of its two cuts, which is the potential's less what the bare slabs gain in DFT. Band edges are those of the unstrained bulk crystals in HSE06, plus any spin–orbit shift from r²SCAN in VASP, lined up by the atoms' potentials in each slab's middle, and followed to the interface along any field there.", "check_against_measurements": {"summary": "The valence offsets were compared with published measurements on 103 pairs, whatever face was measured, and the conduction offsets on 40, many of them derived from measured gaps. They were 0.91 and 0.93 eV off (root mean square). Half of the valence offsets were within 0.38 eV, but 19 missed by over 1 eV, and the worst by 3.9 eV. Sorted afterwards, those with a face that is said to be made neutral by a partly filled plane, or with a warning of a field, did no better than predicting no change, and those with a gap of over 6 eV were about 1.2 eV off. The work and the dipole are unchecked. About a fifth of the library was added after this comparison: most of its magnets, ordered alloys and semimetals, every crystal of over 24 atoms, and those with Pr, Nd or a noble gas.", "properties": {"valence offset": {"bar": "missed, with a mean error in a change of 0.92 eV, against a bar of 0.35 and 1.76 for predicting no change", "least_change_taken_as_resolved": "0.95 eV"}, "conduction offset": {"bar": "missed, with a mean error in a change of 0.70 eV, against a bar of 0.35 and 1.42 for predicting no change", "least_change_taken_as_resolved": "0.95 eV"}}}, "known_limit": "Our DFT code often warns that a k-mesh, which is shifted off Γ, lacks the crystal's symmetry. For 107 bulk crystals with that warning, the HSE06 gaps were within 0.1 eV of VASP's. Its effect on the slabs is untested.", "warnings": ["Only those faces of La₂SiO₅ that have small cells were tried, so it may have one of lower energy.", "Nothing tests how far the two crystals would react in time, or whether this interface could be grown. Other faces, endings or oxygen contents can give very different values."], "caution": "Some of these results are doubtful; see the notes after them.", "substrate": {"formula": "YOF", "space_group": "R-3m", "lattice_lengths_A": [3.786, 3.786, 18.832], "face": "(0001)", "cells_in_the_ending": 1, "outer_planes_before_relaxing": "F, Y at 1.0 Å, O at 1.6 Å", "on_the_relaxed_bare_face": "each element's outermost atom lies at a depth of 0.0 Å for F, 1.1 Å for Y and 1.6 Å for O", "hse06_gap_eV": 6.66, "r2scan_rvv10_gap_without_spin_orbit_coupling_eV": 5.47, "spin_orbit_coupling_included": true, "bare_ionisation_energy_eV": 7.53, "bare_electron_affinity_eV": 0.87}, "film": {"formula": "La2SiO5", "space_group": "P2_1/c", "lattice_lengths_A": [9.279, 7.502, 7.012], "face": "(010)", "cells_in_the_ending": 1, "outer_planes_before_relaxing": "O, La₂O₂ at 0.8 Å, SiO at 1.3 Å, O at 1.6 Å", "on_the_relaxed_bare_face": "each element's outermost atom lies at a depth of 0.0 Å for O, 0.9 Å for La and 1.2 Å for Si", "note": "The lattice lengths are the unstrained crystal's, and the bare levels the strained film's.", "hse06_gap_eV": 6.24, "r2scan_rvv10_gap_without_spin_orbit_coupling_eV": 5.07, "spin_orbit_coupling_included": true, "bare_ionisation_energy_eV": 6.84, "bare_electron_affinity_eV": 0.59}, "fit": "2 cells of La₂SiO₅(010) on 10 of YOF(0001), with [101] along [41-50], in 124.1 Å² and 340 atoms; the film is strained by +3.8% and −3.0% in the plane and −0.8% along its normal", "values": {"valence_offset_eV": 0.51, "conduction_offset_eV": 0.09, "work_of_separation_J_per_m2": 0.72, "shortest_distance_across_A": 2.22, "interface_dipole_eV": -0.19, "alignment": "between types I and II, as the two conduction edges are nearly level"}, "standard_errors": {}, "definitions": {"valence_offset_eV": "The film's valence edge less the substrate's.", "conduction_offset_eV": "The film's conduction edge less the substrate's.", "work_of_separation_J_per_m2": "The energy to part the interface into two relaxed slabs, with the film still strained.", "shortest_distance_across_A": "The shortest distance between an atom of the substrate and one of the film.", "interface_dipole_eV": "How far joining raises the film's levels against the substrate's, from where a common vacuum level puts them."}, "search": ["the learned potential PET-MAD, with D3's dispersion, relaxed 32 placings, and has a work of separation of 0.87 J/m² for this one", "YOF ends, before relaxing and in one cell of its face, in F, Y at 1.0 Å, O at 1.6 Å", "La₂SiO₅ ends, before relaxing and in one cell of its face, in O, La₂O₂ at 0.8 Å, SiO at 1.3 Å, O at 1.6 Å"], "other_endings": [], "bonding": "shortest distance across 2.22 Å (O–Y, the film's atom first); contacts within 1.17 times their covalent radii and 0.7 Å of both atoms' shortest: O–Y 2.4 per nm² at 2.22–2.50 Å, La–F 5.6 per nm² at 2.41–3.09 Å", "structure": {"cell_A": [[-1.893, 9.836, 0.0], [-11.358, -6.558, 0.0], [0.0, 0.0, 50.4]], "symbols": "F Y O O Y F F Y O O Y F F Y O O Y F F Y O O Y F F Y O O Y F F Y O O Y F F Y O O Y F F Y O O Y F F Y O O Y F F Y O O Y F F Y O O Y F F Y O O Y F F Y O O Y F F Y O O Y F F Y O O Y F F Y O O Y F F Y O O Y F F Y O O Y F F Y O O Y F F Y O O Y F F Y O O Y F F Y O O Y F F Y O O Y F F Y O O Y F F Y O O Y F F Y O O Y F F Y O O Y F F Y O O Y F F Y O O Y F F Y O O Y F O La O O La Si O O O O Si La O O La O O La O O La Si O O O O Si La O O La O O La O O La Si O O O O Si La O O La O O La O O La Si O O O O Si La O O La O O La O O La Si O O O O Si La O O La O O La O O La Si O O O O Si La O O La O O La O O La Si O O O O Si La O O La O O La O O La Si O O O O Si La O O La O O La O O La Si O O O O Si La O O La O O La O O La Si O O O O Si La O O La O", "substrate_atoms": 180, "positions_from_the_learned_potential_A": [[-7.57, -2.18, 6.57], [-9.46, -1.09, 7.63], [-9.46, -3.28, 8.2], [-9.46, -1.09, 9.89], [-11.36, 0.0, 10.45], [-7.57, -2.19, 11.51], [-7.57, -0.0, 12.86], [-7.57, -2.19, 13.91], [-9.47, -1.09, 14.47], [-7.57, -2.19, 16.18], [-9.47, -1.09, 16.74], [-9.47, -3.28, 17.79], [-9.5, -1.1, 19.17], [-11.37, -0.03, 20.15], [-7.58, -2.17, 20.68], [-7.54, 0.01, 22.41], [-7.58, -2.16, 22.86], [-9.4, -1.08, 23.99], [-9.46, 1.1, 6.57], [-11.36, 2.19, 7.63], [-11.36, 0.0, 8.2], [-11.36, 2.19, 9.89], [-0.0, 0.0, 10.45], [-9.47, 1.09, 11.51], [-9.47, 3.28, 12.86], [-9.47, 1.09, 13.91], [-11.36, 2.19, 14.47], [-9.47, 1.09, 16.18], [-11.36, 2.19, 16.74], [-11.36, 0.0, 17.79], [-11.37, 2.17, 19.18], [-11.36, -6.54, 20.2], [-9.45, 1.11, 20.71], [-9.54, 3.31, 22.51], [-9.45, 1.05, 22.9], [-11.27, 1.59, 24.23], [-3.78, -2.18, 6.57], [-5.68, -1.09, 7.63], [-7.57, 6.56, 8.2], [-5.68, -1.09, 9.89], [-7.57, 0.0, 10.45], [-5.68, 7.65, 11.51], [-3.79, -0.0, 12.86], [-5.68, 7.65, 13.91], [-5.68, -1.09, 14.47], [-5.68, 7.65, 16.18], [-5.68, -1.09, 16.74], [-7.57, 6.56, 17.79], [-5.63, -1.08, 19.19], [-7.53, 0.03, 20.15], [-3.74, -2.13, 20.84], [-3.82, 0.08, 22.76], [-5.68, 7.62, 23.06], [-5.83, -1.19, 24.24], [-5.68, 1.1, 6.57], [-7.57, 2.19, 7.63], [-7.57, 0.0, 8.2], [-7.57, 2.19, 9.89], [-9.47, 3.28, 10.45], [-5.68, 1.09, 11.51], [-5.68, 3.28, 12.86], [-5.68, 1.09, 13.91], [-7.57, 2.19, 14.47], [-5.68, 1.09, 16.18], [-7.57, 2.19, 16.74], [-7.57, 0.0, 17.79], [-7.55, 2.2, 19.17], [-9.5, 3.3, 20.2], [-5.65, 1.1, 20.8], [-5.66, 3.27, 22.53], [-5.78, 1.14, 23.15], [-7.74, 2.19, 24.09], [-7.57, 4.38, 6.57], [-9.46, 5.46, 7.63], [-9.46, 3.28, 8.2], [-7.57, -4.37, 9.89], [-9.47, -3.28, 10.45], [-7.57, 4.37, 11.51], [-7.57, 6.56, 12.86], [-7.57, 4.37, 13.91], [-9.47, 5.46, 14.47], [-7.57, 4.37, 16.18], [-9.47, 5.46, 16.74], [-9.47, 3.28, 17.79], [-9.45, 5.46, 19.17], [-9.48, -3.32, 20.16], [-7.57, 4.36, 20.79], [-5.68, -3.23, 22.39], [-7.59, 4.38, 22.99], [-7.18, -4.1, 24.3], [-1.89, 1.1, 6.57], [-3.79, 2.19, 7.63], [-3.78, 0.0, 8.2], [-3.79, 2.19, 9.89], [-5.68, 3.28, 10.45], [-1.89, 1.09, 11.51], [-1.89, 3.28, 12.86], [-1.89, 1.09, 13.91], [-3.79, 2.19, 14.47], [-1.89, 1.09, 16.18], [-3.79, 2.19, 16.74], [-3.79, 0.0, 17.79], [-3.76, 2.18, 19.2], [-5.66, 3.27, 20.23], [-1.88, 1.07, 20.88], [-2.01, 3.27, 22.62], [-1.77, 1.07, 23.19], [-2.11, 1.39, 25.38], [-3.78, 4.38, 6.57], [-5.68, 5.46, 7.63], [-5.68, 3.28, 8.2], [-5.68, 5.47, 9.89], [-5.68, -3.28, 10.45], [-3.79, 4.37, 11.51], [-3.79, 6.56, 12.86], [-3.79, 4.37, 13.91], [-5.68, 5.46, 14.47], [-3.79, 4.37, 16.18], [-5.68, 5.46, 16.74], [-5.68, 3.28, 17.79], [-5.68, 5.49, 19.2], [-5.66, -3.26, 20.18], [-3.81, 4.38, 20.81], [-3.78, 6.53, 22.53], [-3.87, 4.42, 23.15], [-5.83, 5.48, 24.04], [-9.46, -5.46, 6.57], [-11.36, -4.37, 7.63], [-13.25, 3.28, 8.2], [-11.36, -4.37, 9.89], [-1.89, 3.28, 10.45], [-11.36, 4.37, 11.51], [-9.47, -3.28, 12.86], [-11.36, 4.37, 13.91], [-11.36, -4.37, 14.47], [-11.36, 4.37, 16.18], [-11.36, -4.37, 16.74], [-13.25, 3.28, 17.79], [-11.4, -4.39, 19.17], [-1.94, 3.25, 20.28], [-9.49, -5.47, 20.74], [-9.39, -3.31, 22.45], [-9.48, -5.43, 23.16], [-11.3, -4.21, 24.05], [-11.36, -2.18, 6.57], [-1.89, 5.46, 7.63], [-1.89, 3.28, 8.2], [-1.89, 5.47, 9.89], [-3.79, 6.56, 10.45], [-11.36, -2.19, 11.51], [-11.36, -0.0, 12.86], [-11.36, -2.19, 13.91], [-1.89, 5.46, 14.47], [-11.36, -2.19, 16.18], [-1.89, 5.46, 16.74], [-1.89, 3.28, 17.79], [-1.9, 5.45, 19.2], [-3.79, 6.55, 20.21], [-11.38, -2.27, 20.78], [-11.35, -0.06, 22.34], [-11.3, -2.2, 22.97], [-1.77, 5.53, 24.11], [-1.89, 7.65, 6.57], [-3.79, 8.74, 7.63], [-3.78, 6.56, 8.2], [-1.89, -1.09, 9.89], [-3.79, 0.0, 10.45], [-1.89, 7.65, 11.51], [-1.89, 9.84, 12.86], [-1.89, 7.65, 13.91], [-3.79, 8.74, 14.47], [-1.89, 7.65, 16.18], [-3.79, 8.74, 16.74], [-3.79, 6.56, 17.79], [-1.9, -1.07, 19.18], [-3.77, 0.03, 20.28], [-1.92, 7.66, 20.77], [-13.17, 3.24, 22.58], [-1.86, 7.63, 22.97], [-3.82, 8.64, 24.19], [-2.54, 9.36, 43.83], [-1.4, 1.55, 42.8], [-7.97, -1.42, 43.02], [-1.01, 3.91, 43.01], [-10.15, -2.34, 42.99], [-2.68, 8.27, 42.68], [-10.51, -4.66, 42.58], [-3.63, 2.05, 42.25], [-1.79, -0.79, 41.6], [-6.11, -0.28, 41.69], [-4.66, 3.05, 41.49], [-6.55, -2.78, 41.37], [-6.02, 7.23, 41.26], [-8.83, -3.63, 41.08], [-3.9, -0.01, 40.85], [-5.2, 2.23, 40.2], [-1.82, 1.44, 40.22], [-2.4, 8.99, 39.46], [-0.89, 3.83, 39.37], [-7.46, -1.68, 39.33], [-5.08, 6.17, 39.3], [-1.41, 2.34, 38.96], [-2.76, -1.18, 38.87], [-4.98, 0.03, 38.61], [-0.39, 1.43, 38.07], [-2.58, 2.66, 37.83], [-3.9, -0.83, 37.75], [-2.13, 5.11, 37.44], [-9.22, -3.39, 37.43], [-4.42, -2.34, 37.34], [-4.85, 2.32, 37.23], [-3.48, 0.07, 36.49], [-2.06, 9.09, 36.51], [-1.54, 1.5, 35.77], [-7.73, -1.52, 35.66], [-1.17, 3.98, 35.56], [-10.18, -2.26, 35.55], [-2.48, 8.18, 35.25], [-10.62, -4.72, 35.16], [-3.7, 2.25, 34.92], [-1.63, -0.77, 34.35], [-6.07, -0.36, 34.12], [-4.75, 3.13, 34.03], [-6.52, -2.82, 33.72], [-6.05, 7.33, 33.71], [-8.96, -3.55, 33.62], [-3.8, -0.02, 33.51], [-5.17, 2.23, 32.77], [-1.85, 1.4, 32.78], [-2.38, 9.0, 32.04], [-0.92, 3.82, 31.94], [-7.47, -1.69, 31.84], [-5.1, 6.2, 31.83], [-1.43, 2.31, 31.52], [-2.76, -1.18, 31.44], [-4.94, 0.05, 31.2], [-0.36, 1.47, 30.64], [-2.6, 2.64, 30.43], [-3.9, -0.84, 30.3], [-2.17, 5.09, 30.02], [-9.2, -3.41, 30.01], [-4.41, -2.33, 29.86], [-4.82, 2.31, 29.73], [-3.5, 0.14, 29.1], [-2.05, 9.03, 29.25], [-1.51, 1.48, 28.31], [-7.84, -1.4, 28.3], [-1.2, 3.94, 28.14], [-10.14, -2.28, 28.01], [-2.56, 8.21, 27.95], [-10.58, -4.85, 27.67], [-3.7, 2.2, 27.48], [-1.77, -0.72, 27.23], [-5.99, -0.38, 26.96], [-4.62, 2.99, 26.36], [-6.52, -2.66, 26.31], [-6.11, 7.36, 26.21], [-8.74, -3.53, 26.49], [-3.79, -0.17, 26.24], [-4.93, 1.93, 25.17], [-7.27, 1.16, 43.83], [-8.02, 3.19, 42.8], [-3.23, 6.78, 43.02], [-7.64, 5.55, 43.01], [-5.41, 5.85, 42.99], [-7.41, 0.08, 42.68], [-5.78, 3.53, 42.58], [-10.26, 3.69, 42.25], [-8.41, 0.85, 41.6], [-12.74, 1.36, 41.69], [-9.39, -5.14, 41.49], [-1.82, 5.42, 41.37], [-10.75, -0.96, 41.26], [-4.1, 4.56, 41.08], [-10.52, 1.63, 40.85], [-11.83, 3.87, 40.2], [-8.45, 3.08, 40.22], [-7.14, 0.79, 39.46], [-7.52, 5.47, 39.37], [-2.73, 6.51, 39.33], [-9.81, -2.02, 39.3], [-8.04, 3.98, 38.96], [-9.39, 0.46, 38.87], [-11.61, 1.67, 38.61], [-7.01, 3.07, 38.07], [-9.21, 4.29, 37.83], [-10.53, 0.81, 37.75], [-6.86, -3.08, 37.44], [-4.49, 4.81, 37.43], [-11.05, -0.7, 37.34], [-11.48, 3.95, 37.23], [-10.1, 1.71, 36.49], [-6.8, 0.89, 36.51], [-8.17, 3.14, 35.77], [-3.0, 6.67, 35.66], [-7.8, 5.62, 35.56], [-5.44, 5.94, 35.55], [-7.22, -0.01, 35.25], [-5.89, 3.48, 35.16], [-10.33, 3.89, 34.92], [-8.26, 0.87, 34.35], [-12.69, 1.28, 34.12], [-9.48, -5.06, 34.03], [-1.79, 5.38, 33.72], [-10.79, -0.87, 33.71], [-4.23, 4.64, 33.62], [-10.42, 1.62, 33.51], [-11.8, 3.87, 32.77], [-8.48, 3.04, 32.78], [-7.11, 0.8, 32.04], [-7.55, 5.46, 31.94], [-2.74, 6.51, 31.84], [-9.83, -2.0, 31.83], [-8.06, 3.95, 31.52], [-9.38, 0.46, 31.44], [-11.57, 1.69, 31.2], [-6.96, 3.12, 30.66], [-9.2, 4.29, 30.4], [-10.55, 0.78, 30.32], [-6.86, -3.05, 29.96], [-4.52, 4.77, 29.92], [-11.09, -0.71, 29.93], [-11.47, 3.96, 29.83], [-10.12, 1.69, 29.07], [-6.81, 0.97, 29.17], [-8.04, 3.15, 28.4], [-3.1, 6.68, 28.31], [-7.77, 5.7, 28.05], [-5.43, 5.92, 27.87], [-7.24, 0.08, 27.88], [-5.87, 3.5, 27.33], [-10.17, 3.88, 27.63], [-8.27, 1.04, 27.05], [-12.77, 1.27, 26.87], [-9.27, -5.05, 26.68], [-1.83, 5.44, 26.49], [-10.96, -0.78, 26.47], [-3.9, 4.33, 25.76], [-10.53, 1.53, 26.52], [-11.3, 3.91, 25.36]], "relaxed_positions_A": [[-7.57, -2.18, 6.57], [-9.46, -1.09, 7.63], [-9.46, -3.28, 8.2], [-9.46, -1.09, 9.89], [-11.36, 0.0, 10.45], [-7.57, -2.19, 11.51], [-7.57, 0.0, 12.86], [-7.57, -2.19, 13.91], [-9.47, -1.09, 14.47], [-7.57, -2.19, 16.18], [-9.47, -1.09, 16.74], [-9.47, -3.28, 17.79], [-9.5, -1.1, 19.14], [-11.37, -0.03, 20.14], [-7.58, -2.17, 20.66], [-7.55, 0.01, 22.38], [-7.58, -2.16, 22.85], [-9.4, -1.08, 23.94], [-9.46, 1.1, 6.57], [-11.36, 2.19, 7.63], [-11.36, 0.0, 8.2], [-11.36, 2.19, 9.89], [-0.0, 0.0, 10.45], [-9.47, 1.09, 11.51], [-9.47, 3.28, 12.86], [-9.47, 1.09, 13.91], [-11.36, 2.19, 14.47], [-9.47, 1.09, 16.18], [-11.36, 2.19, 16.74], [-11.36, 0.0, 17.79], [-11.38, 2.16, 19.14], [-11.36, -6.55, 20.21], [-9.45, 1.11, 20.69], [-9.54, 3.31, 22.47], [-9.45, 1.05, 22.88], [-11.25, 1.61, 24.19], [-3.78, -2.18, 6.57], [-5.68, -1.09, 7.63], [-7.57, 6.56, 8.2], [-5.68, -1.09, 9.89], [-7.57, 0.0, 10.45], [-5.68, 7.65, 11.51], [-3.79, 0.0, 12.86], [-5.68, 7.65, 13.91], [-5.68, -1.09, 14.47], [-5.68, 7.65, 16.18], [-5.68, -1.09, 16.74], [-7.57, 6.56, 17.79], [-5.63, -1.08, 19.16], [-7.53, 0.03, 20.14], [-3.75, -2.14, 20.84], [-3.82, 0.08, 22.72], [-5.68, 7.61, 23.09], [-5.85, -1.19, 24.19], [-5.68, 1.1, 6.57], [-7.57, 2.19, 7.63], [-7.57, 0.0, 8.2], [-7.57, 2.19, 9.89], [-9.47, 3.28, 10.45], [-5.68, 1.09, 11.51], [-5.68, 3.28, 12.86], [-5.68, 1.09, 13.91], [-7.57, 2.19, 14.47], [-5.68, 1.09, 16.18], [-7.57, 2.19, 16.74], [-7.57, 0.0, 17.79], [-7.55, 2.2, 19.14], [-9.5, 3.3, 20.19], [-5.65, 1.1, 20.78], [-5.66, 3.26, 22.51], [-5.78, 1.13, 23.16], [-7.74, 2.2, 24.03], [-7.57, 4.38, 6.57], [-9.46, 5.46, 7.63], [-9.46, 3.28, 8.2], [-7.57, -4.37, 9.89], [-9.47, -3.28, 10.45], [-7.57, 4.37, 11.51], [-7.57, 6.56, 12.86], [-7.57, 4.37, 13.91], [-9.47, 5.46, 14.47], [-7.57, 4.37, 16.18], [-9.47, 5.46, 16.74], [-9.47, 3.28, 17.79], [-9.44, 5.46, 19.14], [-9.48, -3.33, 20.16], [-7.57, 4.36, 20.77], [-5.68, -3.24, 22.36], [-7.59, 4.37, 22.98], [-7.19, -4.13, 24.25], [-1.89, 1.1, 6.57], [-3.79, 2.19, 7.63], [-3.78, 0.0, 8.2], [-3.79, 2.19, 9.89], [-5.68, 3.28, 10.45], [-1.89, 1.09, 11.51], [-1.89, 3.28, 12.86], [-1.89, 1.09, 13.91], [-3.79, 2.19, 14.47], [-1.89, 1.09, 16.18], [-3.79, 2.19, 16.74], [-3.79, 0.0, 17.79], [-3.76, 2.18, 19.18], [-5.66, 3.27, 20.23], [-1.87, 1.07, 20.85], [-2.01, 3.26, 22.59], [-1.77, 1.06, 23.18], [-2.13, 1.39, 25.31], [-3.78, 4.38, 6.57], [-5.68, 5.46, 7.63], [-5.68, 3.28, 8.2], [-5.68, 5.47, 9.89], [-5.68, -3.28, 10.45], [-3.79, 4.37, 11.51], [-3.79, 6.56, 12.86], [-3.79, 4.37, 13.91], [-5.68, 5.46, 14.47], [-3.79, 4.37, 16.18], [-5.68, 5.46, 16.74], [-5.68, 3.28, 17.79], [-5.68, 5.49, 19.17], [-5.65, -3.26, 20.17], [-3.81, 4.38, 20.79], [-3.78, 6.52, 22.52], [-3.86, 4.41, 23.18], [-5.84, 5.47, 24.0], [-9.46, -5.46, 6.57], [-11.36, -4.37, 7.63], [-13.25, 3.28, 8.2], [-11.36, -4.37, 9.89], [-1.89, 3.28, 10.45], [-11.36, 4.37, 11.51], [-9.47, -3.28, 12.86], [-11.36, 4.37, 13.91], [-11.36, -4.37, 14.47], [-11.36, 4.37, 16.18], [-11.36, -4.37, 16.74], [-13.25, 3.28, 17.79], [-11.4, -4.39, 19.14], [-1.95, 3.25, 20.28], [-9.49, -5.47, 20.7], [-9.39, -3.31, 22.42], [-9.47, -5.43, 23.17], [-11.3, -4.22, 24.01], [-11.36, -2.18, 6.57], [-1.89, 5.46, 7.63], [-1.89, 3.28, 8.2], [-1.89, 5.47, 9.89], [-3.79, 6.56, 10.45], [-11.36, -2.19, 11.51], [-11.36, 0.0, 12.86], [-11.36, -2.19, 13.91], [-1.89, 5.46, 14.47], [-11.36, -2.19, 16.18], [-1.89, 5.46, 16.74], [-1.89, 3.28, 17.79], [-1.9, 5.45, 19.17], [-3.79, 6.55, 20.22], [-11.38, -2.27, 20.77], [-11.36, -0.06, 22.32], [-11.3, -2.2, 22.97], [-1.76, 5.53, 24.07], [-1.89, 7.65, 6.57], [-3.79, 8.74, 7.63], [-3.78, 6.56, 8.2], [-1.89, -1.09, 9.89], [-3.79, 0.0, 10.45], [-1.89, 7.65, 11.51], [-1.89, 9.84, 12.86], [-1.89, 7.65, 13.91], [-3.79, 8.74, 14.47], [-1.89, 7.65, 16.18], [-3.79, 8.74, 16.74], [-3.79, 6.56, 17.79], [-1.9, -1.08, 19.16], [-3.77, 0.03, 20.3], [-1.92, 7.66, 20.76], [-13.16, 3.24, 22.54], [-1.86, 7.63, 22.97], [-3.79, 8.65, 24.12], [-2.54, 9.37, 43.83], [-1.4, 1.56, 42.8], [-7.97, -1.41, 43.02], [-1.01, 3.92, 43.01], [-10.15, -2.33, 42.98], [-2.68, 8.28, 42.67], [-10.51, -4.65, 42.57], [-3.63, 2.06, 42.24], [-1.79, -0.77, 41.6], [-6.11, -0.27, 41.68], [-4.66, 3.06, 41.49], [-6.55, -2.77, 41.37], [-6.02, 7.24, 41.26], [-8.83, -3.62, 41.07], [-3.9, -0.0, 40.84], [-5.2, 2.25, 40.2], [-1.82, 1.45, 40.21], [-2.41, 9.0, 39.46], [-0.89, 3.85, 39.36], [-7.46, -1.67, 39.33], [-5.08, 6.18, 39.29], [-1.41, 2.35, 38.95], [-2.76, -1.17, 38.86], [-4.98, 0.04, 38.61], [-0.39, 1.44, 38.06], [-2.58, 2.67, 37.83], [-3.9, -0.82, 37.74], [-2.13, 5.13, 37.44], [-9.22, -3.38, 37.42], [-4.42, -2.33, 37.33], [-4.85, 2.33, 37.22], [-3.48, 0.08, 36.48], [-2.06, 9.1, 36.5], [-1.54, 1.51, 35.76], [-7.73, -1.51, 35.65], [-1.17, 4.0, 35.56], [-10.18, -2.25, 35.54], [-2.48, 8.19, 35.24], [-10.62, -4.71, 35.15], [-3.7, 2.26, 34.92], [-1.63, -0.76, 34.34], [-6.07, -0.35, 34.11], [-4.75, 3.14, 34.02], [-6.52, -2.81, 33.71], [-6.05, 7.34, 33.7], [-8.96, -3.54, 33.61], [-3.8, -0.01, 33.5], [-5.17, 2.24, 32.76], [-1.85, 1.41, 32.78], [-2.38, 9.01, 32.04], [-0.92, 3.83, 31.93], [-7.47, -1.68, 31.84], [-5.1, 6.21, 31.82], [-1.43, 2.32, 31.52], [-2.76, -1.17, 31.43], [-4.94, 0.06, 31.2], [-0.36, 1.48, 30.63], [-2.6, 2.66, 30.41], [-3.9, -0.82, 30.3], [-2.15, 5.11, 30.03], [-9.2, -3.39, 29.99], [-4.41, -2.32, 29.83], [-4.82, 2.32, 29.74], [-3.51, 0.14, 29.07], [-2.04, 9.05, 29.19], [-1.5, 1.49, 28.33], [-7.84, -1.38, 28.29], [-1.2, 3.95, 28.11], [-10.14, -2.28, 28.01], [-2.56, 8.22, 27.91], [-10.57, -4.83, 27.65], [-3.71, 2.22, 27.45], [-1.77, -0.71, 27.19], [-6.02, -0.37, 26.91], [-4.63, 3.0, 26.32], [-6.52, -2.65, 26.31], [-6.1, 7.37, 26.14], [-8.74, -3.52, 26.44], [-3.81, -0.15, 26.27], [-4.94, 1.94, 25.13], [-7.27, 1.17, 43.83], [-8.02, 3.2, 42.8], [-3.23, 6.79, 43.02], [-7.64, 5.56, 43.01], [-5.41, 5.86, 42.98], [-7.41, 0.09, 42.67], [-5.78, 3.54, 42.57], [-10.26, 3.7, 42.24], [-8.41, 0.86, 41.6], [-12.74, 1.37, 41.68], [-9.39, -5.13, 41.49], [-1.82, 5.43, 41.37], [-10.75, -0.95, 41.26], [-4.1, 4.58, 41.07], [-10.52, 1.64, 40.84], [-11.83, 3.88, 40.2], [-8.45, 3.09, 40.21], [-7.14, 0.8, 39.46], [-7.52, 5.48, 39.36], [-2.73, 6.52, 39.33], [-9.81, -2.01, 39.29], [-8.04, 3.99, 38.95], [-9.39, 0.47, 38.86], [-11.61, 1.68, 38.61], [-7.01, 3.08, 38.06], [-9.21, 4.31, 37.83], [-10.53, 0.82, 37.74], [-6.86, -3.07, 37.44], [-4.49, 4.82, 37.42], [-11.05, -0.69, 37.33], [-11.48, 3.97, 37.22], [-10.1, 1.72, 36.48], [-6.8, 0.9, 36.5], [-8.17, 3.15, 35.76], [-3.0, 6.68, 35.65], [-7.8, 5.64, 35.56], [-5.45, 5.95, 35.54], [-7.22, -0.0, 35.24], [-5.89, 3.49, 35.15], [-10.33, 3.9, 34.92], [-8.26, 0.88, 34.34], [-12.69, 1.29, 34.11], [-9.48, -5.05, 34.02], [-1.79, 5.39, 33.71], [-10.79, -0.86, 33.7], [-4.23, 4.66, 33.61], [-10.42, 1.63, 33.5], [-11.8, 3.88, 32.76], [-8.48, 3.05, 32.78], [-7.11, 0.82, 32.04], [-7.55, 5.47, 31.93], [-2.74, 6.52, 31.84], [-9.83, -1.99, 31.82], [-8.06, 3.96, 31.52], [-9.38, 0.47, 31.43], [-11.57, 1.7, 31.2], [-6.96, 3.13, 30.65], [-9.19, 4.3, 30.38], [-10.55, 0.79, 30.31], [-6.86, -3.04, 29.97], [-4.52, 4.79, 29.89], [-11.09, -0.69, 29.9], [-11.46, 3.98, 29.83], [-10.12, 1.7, 29.05], [-6.81, 1.0, 29.13], [-8.03, 3.17, 28.4], [-3.09, 6.69, 28.29], [-7.77, 5.73, 28.02], [-5.43, 5.94, 27.87], [-7.26, 0.1, 27.85], [-5.88, 3.55, 27.26], [-10.16, 3.89, 27.6], [-8.28, 1.06, 27.01], [-12.8, 1.27, 26.79], [-9.27, -5.04, 26.66], [-1.83, 5.44, 26.48], [-10.96, -0.78, 26.43], [-3.87, 4.32, 25.68], [-10.55, 1.53, 26.53], [-11.32, 3.92, 25.33]], "largest_force_eV_per_A": 0.063}, "notes_on_the_results": {"warnings": ["The joined cell has rearranged, moving an atom of F in YOF by 2.2 Å, and another search could end elsewhere.", "The crystals have begun to react or mix, and the values include that. These atoms have lost at least half of their shortest bonds to their own crystal, and are bonded to the other: 1 F of YOF (from Y to La)."]}, "run_times": ["structure search with the learned potential PET-MAD and D3 (340 atoms): 1,089 s on 16 vCPUs (AMD EPYC).", "r²SCAN+rVV10 potentials and edges of a bulk crystal in our DFT code, 2 runs (6 to 32 atoms): 11 to 19 s each on 16 vCPUs (AMD EPYC, Intel Xeon).", "HSE06 band edges of a bulk crystal in our DFT code (6 atoms): 9 s on 16 vCPUs (AMD EPYC).", "HSE06 band edges of a bulk crystal in our DFT code (32 atoms): 12 s on 60 vCPUs (AMD EPYC).", "r²SCAN+rVV10 relaxation of a slab in our DFT code, 3 runs (160 to 340 atoms): 213 to 1,902 s each on 16 vCPUs (AMD EPYC).", "r²SCAN+rVV10 single point of a slab in our DFT code, 3 runs (160 to 340 atoms): 100 to 472 s each on 16 vCPUs (AMD EPYC, Intel Xeon)."]}